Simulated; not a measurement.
{"series": "Adsorption of compounds of C on hydroxylated bixbyite In₂O₃(111), with 3.4 bridging OH per nm²", "what_changes": "the ligands", "about": "These values are gathered from the members' own records, and the series may have further members that aren't given here. A pair of members is compared in the methods that have both. The methods disagree on it if two put it in opposite orders, each by more than any stated margin, and it's otherwise too close to tell if one is within that margin. Signs are counted likewise. A percentage is null where the mean size is within the margin. Agreement between methods doesn't show that they're right.", "quantities": [{"quantity": "adsorption energy, in eV", "methods_and_checks": ["Plane-wave PAW DFT, with one adsorbate in a periodic slab's cell. A learned potential proposed the poses, r²SCAN+rVV10 relaxed the best, and the other functionals took its lowest structure, which they relaxed again on metals and left as it was elsewhere, so another form may be lower in them. Each value is for the lowest structure found in which the adsorbate stays whole, counted from the clean slab and the free adsorbate, and is negative for binding. A member that reacted in every start, or in effect in its lowest structure, is missing. Reactions weren't searched for and no barrier was calculated, so a member with no remark on a lower product may be only metastable too. Members can also differ in their cell, as each one's coverage shows, and unlike surfaces in their slab's thickness and in how fully they're ended."], "members": [{"member": "CH4", "note": "0.6 per nm²; no bond to the surface; its class is unchecked against measurements", "r²SCAN+rVV10": -0.29, "rev-vdW-DF2": -0.21, "RPBE-D3": -0.26, "HSE06-D3": -0.29, "ωB97M-V": -0.3}, {"member": "CHF3", "note": "0.6 per nm²; no bond to the surface; its class is unchecked against measurements", "r²SCAN+rVV10": -0.51, "rev-vdW-DF2": -0.41, "RPBE-D3": -0.41, "HSE06-D3": -0.47, "ωB97M-V": -0.52}, {"member": "CF4", "note": "0.6 per nm²; no bond to the surface; its class is unchecked against measurements", "r²SCAN+rVV10": -0.35, "rev-vdW-DF2": -0.19, "RPBE-D3": -0.12, "HSE06-D3": -0.23, "ωB97M-V": -0.33}], "agreement": {"margin": 0.05, "all methods": {"on_each_member's_sign": {"agree": 3, "disagree": 0}, "on_each_pair's_order": {"agree": 2, "disagree": 1}}, "rev-vdW-DF2 against r²SCAN+rVV10": {"on_each_member's_sign": {"agree": 3, "disagree": 0}, "on_each_pair's_order": {"agree": 2, "disagree": 0, "too_close_to_tell": 1}, "mean_difference": 0.113, "mean_absolute_difference_as_percent_of_the_mean_size": 29.6, "mean_absolute_difference_in_changes_between_members_as_percent_of_their_mean_size": 36.4}, "RPBE-D3 against r²SCAN+rVV10": {"on_each_member's_sign": {"agree": 3, "disagree": 0}, "on_each_pair's_order": {"agree": 2, "disagree": 1}, "mean_difference": 0.12, "mean_absolute_difference_as_percent_of_the_mean_size": 31.3, "mean_absolute_difference_in_changes_between_members_as_percent_of_their_mean_size": 90.9}, "HSE06-D3 against r²SCAN+rVV10": {"on_each_member's_sign": {"agree": 3, "disagree": 0}, "on_each_pair's_order": {"agree": 2, "disagree": 1}, "mean_difference": 0.0533, "mean_absolute_difference_as_percent_of_the_mean_size": 13.9, "mean_absolute_difference_in_changes_between_members_as_percent_of_their_mean_size": 54.5}, "ωB97M-V against r²SCAN+rVV10": {"on_each_member's_sign": {"agree": 3, "disagree": 0}, "on_each_pair's_order": {"agree": 2, "disagree": 0, "too_close_to_tell": 1}, "mean_difference": 0.0, "mean_absolute_difference_as_percent_of_the_mean_size": 3.5, "mean_absolute_difference_in_changes_between_members_as_percent_of_their_mean_size": 13.6}}}]}